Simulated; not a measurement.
{"property": "nucleation of a metal on a surface: a small cluster, flat against heaped", "metal": "Ru", "atoms": 4, "substrate": "monolayer MoTe₂", "series": ["Ru clusters on monolayer MoTe₂, by the number of atoms", "Clusters of 4 atoms on monolayer MoTe₂, by the metal", "Clusters of 4 Ru atoms, by the substrate"], "slab": "It's one free-standing layer. Its cell has 48 atoms.", "method": "Plane-wave PAW DFT, with a dipole correction, a 2×2 k-mesh and 0.03 eV of Gaussian smearing, from which the energies are extrapolated to none. r²SCAN+rVV10 (cutoff 450 eV) chose the structures. PBEsol (420 eV) and rev-vdW-DF2 (420 eV) relaxed those again wherever they give a value, with no wider search. Each of these has its own lattice constant. HSE06+D3(BJ) (420 eV) gives single points on r²SCAN+rVV10's structures. In the DFT code each final energy had a search for lower electronic states with collinear spins, which doesn't try every magnetic order. There is no spin–orbit, zero-point or thermal term, and no vibrations were calculated. The free atom is in each method's lowest state, which needn't be the real atom's.", "search": "The learned potentials PET-MAD-S v1.6.0 and PET-OMat-S v1.0.0 (with D3) and a third one relaxed 542 random, grown and altered starts, some of them as deep as the lone adatom, and any that split or came within 4.3 Å of its periodic image was dropped. r²SCAN+rVV10 at 450 eV on a 1×1 k-mesh shifted off Γ began to relax 23 of their low structures, and went on with 5, of which 3 had the full settings. A potential also chose some of the relaxations' steps, but every structure here ends on DFT's own forces (at most 0.06 eV/Å, or 0.08 in the other relaxed methods). The lone adatom was relaxed from a structure that another search had found.", "definitions": "A cluster is heaped if an atom sits on top of others, or stands over 1.2 Å above one and clearly further from the slab, so an upright one counts. Any other is called flat, and can be tilted, puckered or even three-dimensional. Either may be a saddle. One under which a bond of the slab has parted counts apart, as reacted. Reactions, alloying and defects weren't searched for. But for their difference, the energies are of the lower of flat and heaped, and a positive binding is a gain.", "known_errors": "This method missed our own marks against measurements. In r²SCAN+rVV10, dimers' binding on metals had a median error of 47% (0.09 eV; always guessing the measured median gives 34%), too strong in 6 of 14, with the right sign in 10 of 11 changes over 0.1 eV. Lone atoms' binding, nearly all on metals, had a median error of 26% (0.53 eV; always guessing the measured median gives 15%), too strong in 21 of 26, with the right sign in 48 of 62 changes over 0.1 eV. Whether the flat cluster of six is the lower gave the observed wetting in 50 of 59 pairs, and wrongly said 'wets' in 9 and 'does not wet' in 0, while guessing that metals alone are wetted gets 50. No nitride, silica or passivated face was among these. A search of twice the effort from another seed, on 25 random pairs of this sort, ended over 0.1 eV lower for 8 of 129 structures and as much higher for 1 (by at most 1.2 eV, or 11% of that one's binding against free atoms). It found 6 forms that the first hadn't, and missed 3. With a denser mesh (and a metal one layer thicker) or a wider sheet, the binding per atom of 12 clusters of four against free atoms moved by at most 0.09 eV (2%). Heaped less flat moved by at most 0.11 eV (10% of its mean size), but for one case whose new search missed the lowest heap, by 2.0 eV.", "doubts": ["Some of these results are doubtful; see the notes after them."], "note": "Its flat form's atoms differ in height by 1.0 Å, so that form isn't a level layer.", "energies_eV": {"heaped less flat, for the whole cluster (positive if flat is lower)": {"r²SCAN+rVV10": -0.25, "PBEsol": -0.49, "rev-vdW-DF2": -0.49, "HSE06+D3(BJ)": 0.5}, "binding per atom, against lone adatoms": {"r²SCAN+rVV10": -0.35, "PBEsol": -0.16, "rev-vdW-DF2": -0.23, "HSE06+D3(BJ)": -0.58}, "binding of the last atom, against a lone adatom": {"r²SCAN+rVV10": 0.82, "PBEsol": 1.31, "rev-vdW-DF2": 1.16}, "energy per atom over the bulk metal": {"r²SCAN+rVV10": 2.89, "PBEsol": 2.88, "rev-vdW-DF2": 2.84}, "binding per atom, against free atoms": {"r²SCAN+rVV10": 3.78, "PBEsol": 4.89, "rev-vdW-DF2": 4.32, "HSE06+D3(BJ)": 3.46}, "binding against two clusters, of 2 and 2 atoms": {"r²SCAN+rVV10": 3.43, "PBEsol": 4.16, "rev-vdW-DF2": 4.08, "HSE06+D3(BJ)": 2.65}}, "agreement_on_the_sign": {"heaped less flat, for the whole cluster (positive if flat is lower)": "the methods disagree", "binding per atom, against lone adatoms": "all 4 methods agree"}, "reacted_over_the_lowest_intact_in_r²SCAN+rVV10_eV": -7.2, "structures_in_r²SCAN+rVV10": {"surface_cell_ang": [[14.16, 0.0], [7.08, 12.26]], "flat": {"shape": "three-dimensional", "raised_atoms": 0, "distances_between_neighbours_ang": [2.35, 2.35, 2.35], "each_atom's_nearest_in_the_slab_ang": ["Te 3.13, Te 3.13, Te 3.13", "Te 2.49, Te 2.50, Te 2.55", "Te 2.49, Te 2.49, Te 2.55", "Te 2.49, Te 2.50, Te 2.55"], "heights_over_the_clean_slab's_highest_atom_but_H_ang": [2.36, 1.37, 1.37, 1.37], "largest_move_of_a_slab_atom_but_H_ang": 0.33, "bader_charge_e": -0.45, "atoms'_Hirshfeld_moments_muB": [1.8, 0.5, 0.5, 0.5], "moment_of_the_cell_muB": 4.0, "highest_filled_and_lowest_empty_level_on_the_mesh_from_the_vacuum_eV": [-4.46, -4.25], "binding_within_the_cluster_lifted_off_and_frozen_eV": 7.84, "binding_of_that_frozen_cluster_to_the_slab_eV": 7.04, "distance_to_its_periodic_image_ang": 10.5, "atoms_from_its_middle_ang": ["Ru 0.00 0.00 0.74", "Ru 1.84 1.07 -0.25", "Ru -1.84 1.06 -0.25", "Ru 0.00 -2.13 -0.25"], "nearest_slab_atoms_ang": ["Te 0.00 2.29 -1.40", "Te 1.98 -1.15 -1.40", "Te -1.98 -1.15 -1.40", "Te 3.68 2.12 -1.67", "Te -3.68 2.12 -1.67", "Te 0.00 -4.25 -1.67", "Mo 0.00 -2.01 -3.27", "Mo -1.74 1.00 -3.27", "Mo 1.73 1.01 -3.27"]}, "heaped": {"shape": "three-dimensional", "raised_atoms": 1, "distances_between_neighbours_ang": [2.41, 2.41, 2.41, 2.67, 2.67, 2.67], "each_atom's_nearest_in_the_slab_ang": ["Te 3.80", "Te 2.49, Te 2.65, Te 2.65", "Te 2.49, Te 2.65, Te 2.65", "Te 2.49, Te 2.65, Te 2.65"], "heights_over_the_clean_slab's_highest_atom_but_H_ang": [3.19, 1.34, 1.34, 1.34], "largest_move_of_a_slab_atom_but_H_ang": 0.61, "bader_charge_e": -0.24, "atoms'_Hirshfeld_moments_muB": [1.5, 0.0, 0.0, 0.0], "moment_of_the_cell_muB": 2.0, "highest_filled_and_lowest_empty_level_on_the_mesh_from_the_vacuum_eV": [-4.34, -3.86], "binding_within_the_cluster_lifted_off_and_frozen_eV": 9.88, "binding_of_that_frozen_cluster_to_the_slab_eV": 5.25, "distance_to_its_periodic_image_ang": 11.5, "atoms_from_its_middle_ang": ["Ru 0.00 0.00 1.39", "Ru 0.00 1.54 -0.46", "Ru 1.34 -0.77 -0.46", "Ru -1.34 -0.77 -0.46"], "nearest_slab_atoms_ang": ["Te 0.00 0.00 -2.41", "Te -3.53 0.01 -1.72", "Te -1.76 -3.07 -1.72", "Te 3.53 0.01 -1.72", "Te 1.77 3.06 -1.72", "Te 1.76 -3.06 -1.72", "Te -1.77 3.06 -1.72", "Mo -1.95 -1.12 -3.72", "Mo 0.00 2.25 -3.72", "Mo 1.95 -1.13 -3.72"]}, "reacted": {"shape": "planar", "distances_between_neighbours_ang": [2.71, 2.73, 2.75, 2.94], "each_atom's_nearest_in_the_slab_ang": ["Te 2.55, Te 2.65, Mo 2.70, Te 2.71, Mo 2.77, Mo 2.88", "Mo 2.50, Te 2.53, Te 2.59, Mo 2.61, Te 2.66, Te 2.74", "Te 2.61, Te 2.63, Te 2.68, Te 2.69, Mo 2.82, Mo 2.82", "Mo 2.46, Mo 2.50, Te 2.56, Te 2.61, Mo 2.68, Te 2.78"], "heights_over_the_clean_slab's_highest_atom_but_H_ang": [-3.2, -2.9, -2.62, -2.8], "slab_bonds_parted": {"Mo–Te": 6}, "largest_move_of_a_slab_atom_but_H_ang": 1.63, "bader_charge_e": -0.9, "atoms'_Hirshfeld_moments_muB": [0.0, 0.0, 0.0, 0.0], "moment_of_the_cell_muB": 0.0, "highest_filled_and_lowest_empty_level_on_the_mesh_from_the_vacuum_eV": [-4.56, -4.41], "distance_to_its_periodic_image_ang": 8.5, "atoms_from_its_middle_ang": ["Ru 0.30 0.54 -0.32", "Ru -2.44 0.57 -0.02", "Ru -1.07 -1.75 0.26", "Ru 3.21 0.63 0.08"], "nearest_slab_atoms_ang": ["Mo 1.91 2.38 1.21", "Mo 4.36 -1.18 1.36", "Mo -3.62 -1.18 1.32", "Te -1.30 -0.47 -2.02", "Te 2.13 -0.37 -2.01", "Te -3.10 2.99 -0.69", "Mo -0.99 2.38 1.18", "Te -1.29 -0.11 2.28", "Te 3.98 3.00 -0.68", "Te -3.16 -3.17 -0.62", "Mo 1.83 -1.65 0.38", "Te 0.42 -3.61 -0.97", "Te 0.47 3.17 -0.97", "Te -4.97 -0.15 -0.79", "Te 5.77 -0.13 -0.70", "Te 2.19 -0.08 2.58", "Mo -1.38 -4.44 1.05", "Te 0.41 -3.01 2.46", "Mo -4.96 1.78 1.14", "Mo 5.79 1.86 1.15"]}}, "states_in_HSE06+D3(BJ)": {"flat": {"moment_of_the_cell_muB": 4.0, "highest_filled_and_lowest_empty_level_on_the_mesh_from_the_vacuum_eV": [-4.57, -3.96]}, "heaped": {"moment_of_the_cell_muB": 2.0, "highest_filled_and_lowest_empty_level_on_the_mesh_from_the_vacuum_eV": [-4.56, -3.66]}, "clean slab": {"band_edges_from_the_vacuum_on_a_3x3_mesh_through_Gamma_eV": [-5.21, -3.7]}, "D3's_part_of_heaped_less_flat_which_can_jump_with_coordination_eV": 0.67}, "lone_adatom": {"binding_against_the_free_atom_eV": {"r²SCAN+rVV10": 4.13, "PBEsol": 5.05, "rev-vdW-DF2": 4.55, "HSE06+D3(BJ)": 4.04}, "in_r²SCAN+rVV10": {"each_atom's_nearest_in_the_slab_ang": ["Mo 2.49, Mo 2.49, Mo 2.51, Te 2.68, Te 2.69, Te 2.69"], "heights_over_the_clean_slab's_highest_atom_but_H_ang": [-1.81], "largest_move_of_a_slab_atom_but_H_ang": 0.47, "bader_charge_e": -0.31, "atoms'_Hirshfeld_moments_muB": [0.5], "moment_of_the_cell_muB": 2.0, "highest_filled_and_lowest_empty_level_on_the_mesh_from_the_vacuum_eV": [-4.35, -4.18]}}, "free_atom's_unpaired_electrons": {"r²SCAN+rVV10": 4.0, "PBEsol": 4.0, "rev-vdW-DF2": 4.0, "HSE06+D3(BJ)": 4.0}, "bulk_metal_cohesive_energy_eV": {"r²SCAN+rVV10": 6.67, "PBEsol": 7.77, "rev-vdW-DF2": 7.16}, "clean_slab_in_r²SCAN+rVV10": {"band_edges_from_the_vacuum_on_a_3x3_mesh_through_Gamma_eV": [-5.07, -3.9]}, "other_runs": "Those of the lone adatom, the clean slab and the other references are in this pair's record of two atoms, and each smaller cluster's in its own.", "notes_on_the_results": {"doubts": ["The lone adatom lies 1.8 Å below the slab's highest atom but H, and so in the surface or a hollow of it.", "In r²SCAN+rVV10 the lone adatom has sunk into the surface, while 4 of the 4 atoms of the cluster that the energies use lie over 1.5 Å higher. So its bindings against lone adatoms include the cost of bringing those up, and don't say how atoms bind when they meet on top of the surface.", "With 2, 3 and 4 Ru a reacted structure lies lower in r²SCAN+rVV10, so the intact ones that the energies use are only metastable.", "The program questioned the state or energy of the lone adatom in HSE06+D3(BJ) (unconfirmed_state)."]}, "run_times": ["relaxations with a learned potential, and not DFT, 5 runs (52 atoms): 1 to 10 s each on one shared H100.", "search for a cluster's structures on the learned potential PET-MAD-S v1.6.0 (52 atoms): 226 s on 8 vCPUs (Intel Xeon).", "search for a cluster's structures on the learned potential PET-OMat-S v1.0.0 (52 atoms): 173 s on 8 vCPUs (Intel Xeon).", "r²SCAN+rVV10 points of a first look at a cluster, in the DFT code, 9 runs (52 atoms): 249 to 767 s each on 8 vCPUs (AMD EPYC, AMD EPYC 9755, Intel Xeon).", "r²SCAN+rVV10 points of a first look at a cluster (first steps chosen on PET-OMat-S v1.0.0, corrected to them), in the DFT code, 6 runs (52 atoms): 373 to 793 s each on 8 vCPUs (AMD EPYC, AMD EPYC 9755, Intel Xeon).", "r²SCAN+rVV10 points of a first look at a cluster (first steps chosen on PET-MAD-S v1.6.0, corrected to them), in the DFT code, 6 runs (52 atoms): 376 to 1,175 s each on 8 vCPUs (AMD EPYC, AMD EPYC 9755, Intel Xeon).", "r²SCAN+rVV10 points that relax a cluster (first steps chosen on PET-MAD-S v1.6.0, corrected to them), in the DFT code, 2 runs (52 atoms): 37 to 46 s each on one H100.", "r²SCAN+rVV10 points that relax a cluster (first steps chosen on PET-OMat-S v1.0.0, corrected to them), in the DFT code, 3 runs (52 atoms): 21 to 33 s each on one H100.", "r²SCAN+rVV10 points that relax a cluster, with the search for lower states (first steps chosen on PET-MAD-S v1.6.0, corrected to them), in the DFT code (52 atoms): 37 s on one H100.", "r²SCAN+rVV10 points that relax a cluster, with the search for lower states (first steps chosen on PET-OMat-S v1.0.0, corrected to them), in the DFT code, 2 runs (52 atoms): 34 to 56 s each on one H100.", "search for a cluster's structures at the lone adatom's depth, on the learned potential PET-MAD-S v1.6.0 (52 atoms): 105 s on 16 vCPUs (AMD EPYC).", "search for a cluster's structures at the lone adatom's depth, on the learned potential PET-OMat-S v1.0.0 (52 atoms): 60 s on 16 vCPUs (Intel Xeon).", "r²SCAN+rVV10 points of a first look at a cluster (first steps chosen on PET-MAD-S v1.6.0, corrected to them), in the DFT code (52 atoms): 31 s on one H100.", "r²SCAN+rVV10 points of a first look at a cluster (first steps chosen on PET-OMat-S v1.0.0, corrected to them), in the DFT code (52 atoms): 22 s on one H100.", "PBEsol points that relax a cluster, with the search for lower states (first steps chosen on PET-MAD-S v1.6.0, corrected to them), in the DFT code (52 atoms): 26 s on one H100.", "rev-vdW-DF2 points that relax a cluster, with the search for lower states (first steps chosen on PET-MAD-S v1.6.0, corrected to them), in the DFT code (52 atoms): 33 s on one H100.", "HSE06+D3(BJ) single point of a cluster on its slab, with the search for lower states, in the DFT code, 2 runs (52 atoms): 54 to 228 s each on one H100.", "r²SCAN+rVV10 single points of a cluster lifted off its slab, with the search for lower states, in the DFT code, 2 runs (4 atoms): 17 to 21 s each on one H100.", "PBEsol points that relax a cluster, with the search for lower states (first steps chosen on PET-OMat-S v1.0.0, corrected to them), in the DFT code (52 atoms): 25 s on one H100.", "rev-vdW-DF2 points that relax a cluster, with the search for lower states (first steps chosen on PET-OMat-S v1.0.0, corrected to them), in the DFT code (52 atoms): 26 s on one H100."]}